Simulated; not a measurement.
{"reaction": "Cu(dmap)2 + SiCl4 → Cu(dmap)Cl + SiCl3OCH(CH2N(CH3)2)(CH3)", "what": "Exchange of ligands in the gas: dmap on Cu changes places with Cl on the Si of SiCl4.", "abbreviations": {"dmap": "1-dimethylamino-2-propoxide, C5H12NO"}, "about": "One reaction of two uncharged molecules in the gas. The first is a precursor for atomic layer or chemical vapour deposition, a fragment of one or the product of its earlier exchanges, and the other a co-reactant, etchant, by-product or radical that it may meet. Such reactions run where doses overlap, and are only analogues of those on a surface. The reaction was listed by rule, so the same pair may react faster in another way, and its molecules may never have been made. Each is taken as a monomer, though some, such as BH3 and many of Al's, dimerise. Formulas show which atoms are joined, and no multiple bonds.", "method": {"program": "PySCF 2.15.1, in Gaussian basis sets with density fitting. Elements beyond Kr have scalar-relativistic core potentials, and lighter ones no relativity.", "search": "The learned potential OrbMol-v2 searched each molecule's shapes, conformers and spins. It sought the path from random guesses with the bonds half made, and by drawing the free molecules together, and followed each saddle down on both sides. Isomers of one complex are taken to interconvert freely.", "structures": "The lowest few forms of each molecule and the lowest path's saddles were relaxed in ωB97X-D3(BJ), in def2-TZVP with def2-SVP on C and H. So were that path's intermediates, and the reactants' complex and the deepest one where the potential binds them by over 34 kJ/mol, in one whole spin. That functional also gave the harmonic vibrations (by finite differences), the dipoles, the Mayer bond orders and the Hirshfeld charges, whose free atoms are spherical, spin-restricted Hartree–Fock ones.", "energies": "Single points on those structures in def2-TZVPD, with no counterpoise correction. ωB97M-V is the main method, and each molecule has the spin that is lowest in it. Open shells are unrestricted, and so is a singlet saddle, pair's complex or molecule with a partly filled d shell, where ωB97X-D3(BJ) finds that lower. Those states were tested for stability only in that functional, from which the others start. The d⁰ molecules of Cr, Ru and Os were tested too, unless a doubt says otherwise, but are taken as open shells only where all four functionals prefer that by 8 kJ/mol or more, since exact exchange favours it. Other singlet molecules are restricted and untested. r²SCAN has no exact exchange, and usually puts barriers too low. Spin–orbit coupling is left out, but for the levels of free O, OH and halogen atoms, which are from separate first-order PBE0 runs in our DFT code.", "thermal_terms": "Ideal gases at 1 bar, of rigid rotors with unscaled harmonic vibrations, each in one conformer. The entropy of modes under about 100 cm⁻¹ is damped by Grimme's formula. All the methods share these terms.", "rates": "Transition-state theory from the free reactants over each saddle, with Eckart's tunnelling. That is in series with their meeting, as hard spheres 5 Å across, and with the products' parting, by detailed balance with such a meeting (or for a single product, with its falling apart at kT/h). They're forward rates, in the limit of high pressure, with any complex in a steady state. An error of 10 kJ/mol changes one eightfold at 300 °C. The shared entropies' error can be tenfold too, and isn't in the spread."}, "known_errors": ["Against measurements on small molecules, ωB97M-V missed three of our five marks. Its reaction enthalpies are off by 7 kJ/mol on average (8%) in 27 cases with no transition metal, which passed, and by 20 (24%) in 14 with one, which missed. Its 16 rates of abstraction are off threefold on average, which passed. Its 12 other rates are off twentyfold, and their changes between like cases by 106%, which missed. The worst are its only two of transition metals: Ti(NMe2)4 with NH3 is ten million times too slow, for no known reason, and Fe(CO)4 with H2, which changes spin, 20,000 times too fast. Its 20 activation energies are off by 7 kJ/mol (42%), which missed. In that order CCSD(T), which lacks that Ti case, is off by 6%, 16%, elevenfold, eightfold and 21%. Four more cases have no calculated rate. Nearly all the rates are of silanes and germanes, and none is of Mo, W, Ru, Rh or Ir, nor of an exchange between centres, a silylation, an addition to an oxo or a transfer of O.", "In 47 random cases with a rate, most of them small, a separate search from other random starts gave one over ten times higher in 1 (2%), by 300,000 times, and over ten times lower in 2.", "DFT refines only the potential's lowest saddle for a stage, unless that fails. "], "molecules": {"Cu(dmap)2": {"spin": "doublet", "reacting_bonds": ["Cu–O 1.88 Å, order 0.75; summed over that group's 2 donor atoms, 1.17"], "charges_e": ["Cu +0.57"], "dipole_D": 0.18, "symmetry_number": 2}, "SiCl4": {"spin": "singlet", "reacting_bonds": ["Si–Cl 2.02 Å, order 1.25"], "charges_e": ["Si +0.34"], "dipole_D": 0.01, "symmetry_number": 12}, "Cu(dmap)Cl": {"spin": "doublet", "reacting_bonds": ["Cu–Cl 2.14 Å, order 0.95"], "charges_e": ["Cu +0.57"], "dipole_D": 6.27, "symmetry_number": 1}, "SiCl3OCH(CH2N(CH3)2)(CH3)": {"spin": "singlet", "reacting_bonds": ["Si–O 1.64 Å, order 1.19; summed over that group's 2 donor atoms, 1.61"], "charges_e": ["Si +0.37"], "dipole_D": 7.31, "symmetry_number": 1}}, "reaction_enthalpy_at_298_K_kJ_mol": {"ωB97M-V": -37.0, "PW6B95-D3(BJ)": -42.2, "PBE0-D3(BJ)": -37.3, "r²SCAN-D4": -28.1, "range": "14.1 kJ/mol, 39% of their mean size", "signs": "agree"}, "of_which_zero_point_kJ_mol": 5.8, "reaction_entropy_at_298_K_J_mol_K": 26.2, "ωB97M-V_reaction_free_energy_at_1_bar_kJ_mol": {"100 °C": -46.8, "200 °C": -49.4, "300 °C": -52.0, "400 °C": -54.5}, "paths": [{"whole_spin": "doublet", "tries": 208, "path": "The lowest found. A lower one may exist.", "stages": [{"imaginary_mode_cm-1": "41i", "enthalpy_over_the_free_reactants_at_298_K_kJ_mol": {"ωB97M-V": -14.6, "PW6B95-D3(BJ)": -13.8, "PBE0-D3(BJ)": -10.7, "r²SCAN-D4": -6.3, "range": "8.3 kJ/mol, 73% of their mean size", "signs": "agree"}, "of_which_zero_point_kJ_mol": 3.0, "entropy_at_298_K_J_mol_K": -180.1, "parting": ["Cu–O 1.90 Å, order 0.63; summed over that group's 2 donor atoms, 1.03", "Si–Cl 2.03 Å, order 1.18"], "forming": ["Cu–Cl 2.94 Å, order 0.08", "Si–O 2.92 Å, order 0.08"], "charge_on_the_first_reactants_atoms_e": -0.02, "spin_on_them": 1.0, "structure_Å": "Cu 0.00 0.00 0.00; C -0.69 1.22 -3.79; H -0.05 1.68 -4.57; H -1.34 2.01 -3.36; H -1.34 0.47 -4.27; C 0.14 0.56 -2.69; H 0.79 -0.20 -3.18; O -0.69 -0.03 -1.74; C 1.05 1.59 -2.01; H 0.42 2.43 -1.67; H 1.83 2.00 -2.68; N 1.66 0.99 -0.81; C 2.76 0.09 -1.17; H 3.16 -0.39 -0.27; H 2.40 -0.70 -1.85; H 3.57 0.65 -1.67; C 2.14 2.00 0.14; H 1.31 2.67 0.42; H 2.50 1.50 1.05; H 2.95 2.61 -0.31; C 0.37 1.12 3.74; H 0.68 2.03 3.20; H 1.26 0.67 4.20; H -0.34 1.40 4.54; C -0.26 0.12 2.76; H -0.56 -0.77 3.36; O 0.65 -0.25 1.77; C -1.54 0.70 2.14; H -1.36 1.75 1.85; H -2.39 0.68 2.85; N -1.87 -0.03 0.90; C -2.27 -1.42 1.15; H -1.47 -1.94 1.69; H -3.20 -1.46 1.75; H -2.43 -1.92 0.19; C -2.90 0.67 0.12; H -3.86 0.70 0.66; H -2.57 1.70 -0.09; H -3.02 0.16 -0.85; Cl 3.05 -4.60 1.74; Si 2.01 -2.84 1.82; Cl 3.42 -1.44 2.21; Cl 0.68 -3.08 3.32; Cl 1.13 -2.71 0.00"}, {"saddle_between": "an intermediate with both the old and the new bonds and the products' complex, by descents on the potential, whose saddle is like this one", "imaginary_mode_cm-1": "83i", "enthalpy_over_the_free_reactants_at_298_K_kJ_mol": {"ωB97M-V": -62.5, "PW6B95-D3(BJ)": -62.6, "PBE0-D3(BJ)": -54.5, "r²SCAN-D4": -47.3, "range": "15.3 kJ/mol, 27% of their mean size", "signs": "agree"}, "of_which_zero_point_kJ_mol": 7.0, "entropy_at_298_K_J_mol_K": -192.2, "parting": ["Cu–O 2.21 Å, order 0.20; summed over that group's 2 donor atoms, 0.43", "Si–Cl 2.70 Å, order 0.39"], "forming": ["Cu–Cl 2.31 Å, order 0.65", "Si–O 1.67 Å, order 1.01"], "charge_on_the_first_reactants_atoms_e": 0.33, "spin_on_them": 0.96, "structure_Å": "Cu 0.00 0.00 0.00; C -0.45 1.73 -4.03; H 0.32 2.31 -4.56; H -1.27 2.40 -3.76; H -0.83 0.97 -4.73; C 0.17 1.10 -2.80; H 0.95 0.37 -3.08; O -0.82 0.37 -2.01; C 0.78 2.16 -1.89; H -0.02 2.86 -1.60; H 1.52 2.74 -2.48; N 1.38 1.61 -0.68; C 2.66 0.94 -0.94; H 2.99 0.46 -0.01; H 2.54 0.15 -1.69; H 3.42 1.67 -1.28; C 1.58 2.64 0.34; H 0.63 3.16 0.54; H 1.91 2.15 1.27; H 2.33 3.38 0.02; C 0.72 0.37 3.98; H 1.27 1.32 3.83; H 1.46 -0.41 4.21; H 0.05 0.49 4.85; C -0.05 0.00 2.72; H -0.61 -0.94 2.94; O 0.83 -0.18 1.65; C -1.06 1.09 2.35; H -0.52 2.04 2.25; H -1.85 1.22 3.12; N -1.68 0.77 1.04; C -2.72 -0.25 1.20; H -2.28 -1.20 1.55; H -3.48 0.08 1.94; H -3.22 -0.43 0.24; C -2.27 1.96 0.42; H -3.09 2.37 1.05; H -1.51 2.74 0.31; H -2.67 1.71 -0.57; Cl -2.35 -2.39 -1.39; Si -1.43 -1.06 -2.62; Cl 0.72 -1.85 -1.18; Cl -3.14 -0.29 -3.54; Cl -0.45 -1.87 -4.20"}], "lowest_complexes_found": [{"what": "the products' complex", "enthalpy_over_the_free_reactants_at_298_K_kJ_mol": {"ωB97M-V": -142.1, "PW6B95-D3(BJ)": -140.2, "PBE0-D3(BJ)": -134.2, "r²SCAN-D4": -128.5, "range": "13.6 kJ/mol, 10% of their mean size", "signs": "agree"}, "entropy_at_298_K_J_mol_K": -175.0, "parting": ["Cu–N 2.12 Å, order 0.39; summed over that group's 2 donor atoms, 0.42", "Si–Cl 4.61 Å, order 0.00"], "forming": ["Cu–Cl 2.24 Å, order 0.81", "Si–O 1.61 Å, order 1.24"], "charge_on_the_first_reactants_atoms_e": 0.29, "spin_on_them": 0.93}, {"what": "an intermediate with both the old and the new bonds", "enthalpy_over_the_free_reactants_at_298_K_kJ_mol": {"ωB97M-V": -82.7, "PW6B95-D3(BJ)": -93.0, "PBE0-D3(BJ)": -78.2, "r²SCAN-D4": -65.5, "range": "27.5 kJ/mol, 34% of their mean size", "signs": "agree"}, "entropy_at_298_K_J_mol_K": -201.3, "parting": ["Cu–O 2.02 Å, order 0.35", "Si–Cl 2.28 Å, order 0.69"], "forming": ["Cu–Cl 2.34 Å, order 0.53", "Si–O 1.75 Å, order 0.84; summed over that group's 2 donor atoms, 1.46"], "other_bonds_between_the_two": ["Cu–Cl 2.67 Å, order 0.18"], "charge_on_the_first_reactants_atoms_e": 0.5, "spin_on_them": 0.95}]}], "rates": {"°C": [100, 200, 300, 400], "log10_rate_constant_cm3_per_molecule_and_s": {"ωB97M-V": [-13.9, -14.3, -14.6, -14.7], "PW6B95-D3(BJ)": [-14.0, -14.4, -14.6, -14.8], "PBE0-D3(BJ)": [-14.5, -14.8, -14.9, -15.0], "r²SCAN-D4": [-15.1, -15.2, -15.3, -15.4], "range": [1.2, 0.9, 0.7, 0.7]}, "ωB97M-V_log10_chance_per_collision": [-4.3, -4.7, -5.0, -5.2], "ωB97M-V_limited_at_300_°C_by": "a saddle", "ωB97M-V_tunnelling_factor_at_the_highest_saddle": [1.0, 1.0, 1.0, 1.0]}, "doubts": ["Some of these results are doubtful; see the notes after them."], "notes_on_the_results": {"doubts": ["Its highest saddle lies below the free reactants in electronic energy, where transition-state theory overstates the rate. No barrier was sought on the way into the complex before it."]}, "run_times": ["search over shapes, conformers and spins, with the learned potential OrbMol-v2 (39 atoms): 197 s on 16 vCPUs (AMD EPYC).", "ωB97X-D3(BJ) relaxations and vibrations, and single points in four functionals, in PySCF (39 atoms): 6,426 s on 32 vCPUs (AMD EPYC).", "search over shapes, conformers and spins, with the learned potential OrbMol-v2, 3 runs (5 to 23 atoms): 10 to 116 s each on 4 vCPUs (AMD EPYC, Intel Xeon).", "ωB97X-D3(BJ) relaxations and vibrations, and single points in four functionals, in PySCF, 2 runs (5 to 21 atoms): 105 to 3,442 s each on 8 vCPUs (AMD EPYC).", "ωB97X-D3(BJ) relaxations and vibrations, and single points in four functionals, in PySCF (23 atoms): 2,410 s on 16 vCPUs (AMD EPYC).", "search for a reaction's path, with the learned potential OrbMol-v2 (44 atoms): 4,840 s on 16 vCPUs (AMD EPYC).", "ωB97X-D3(BJ) saddle search and vibrations, and single points in four functionals, in PySCF, 2 runs (44 atoms): 35,202 to 51,432 s each on 32 vCPUs (AMD EPYC).", "a complex's relaxation in PySCF, with no result as it passed its time limit, 2 runs: 60,004 s each on 32 vCPUs (AMD EPYC, Intel Xeon).", "ωB97X-D3(BJ) relaxation of a complex, its vibrations, and single points in four functionals, in PySCF, 2 runs (44 atoms): 22,453 to 25,838 s each on 60 vCPUs (AMD EPYC, Intel Xeon).", "search for a reaction's path, with the learned potential OrbMol-v2 (44 atoms): 4,165 s on 32 vCPUs (AMD EPYC)."]}